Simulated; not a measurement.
{"formula": "Ta5AlGe2", "space_group": "I4/mcm", "property": "plasma frequency and Fermi velocity", "method": {"name": "r²SCAN", "program": "The DFT code and BoltzTraP2 26.3.1", "known_error": "In our tests on 28 metals, its plasma frequencies missed the measured ones by 13% in the median and were mostly too high, most of all in the magnets Fe and FeSn, at 1.7 and 2.6 times the measured."}, "notes": ["BoltzTraP2 interpolated the bands from 3649 irreducible k-points. The sums over the Fermi surface are at 300 K, without spin–orbit coupling. The plasma frequency is Drude's, unscreened. All electrons are taken to have one mean free path λ, which isn't calculated. Correlations that make electrons heavier are left out."], "structure": {"cell": {"a": 6.665, "c": 12.024}, "sites": [["Ta", "4c", 0, 0, 0], ["Ta", "16l", 0.1626, 0.6626, 0.1526], ["Al", "4a", 0, 0, 0.25], ["Ge", "8h", 0.3653, 0.8653, 0]], "relaxed_in": "r²SCAN", "starting_structure": "a guess, made by putting other elements into another crystal's structure, and relaxing or resizing it with learned potentials"}, "values": {"plasma_frequency_eV": 2.41, "rms_fermi_velocity_1e5_m_per_s": 4.63, "resistivity_times_mean_free_path_1e-16_ohm_m2": 40.7, "lowest_plasma_frequency_eV": 2.32, "highest_plasma_frequency_eV": 2.56, "resistivity_times_mean_free_path_along_best_axis_1e-16_ohm_m2": 37.9, "resistivity_times_mean_free_path_along_worst_axis_1e-16_ohm_m2": 42.2}, "ground_state": {"method": "r²SCAN", "program": "dft", "energy_above_hull_meV_per_atom": 0, "magnetic_order": "none"}, "notes_on_the_results": {"notes": ["The plasma frequency is 2.32 eV in the ab plane and 2.56 along c, with a root mean square of 2.41. On their own k-mesh, these sums have 0.17 states per eV and atom at the Fermi level.", "The resistivity times λ is 42.2 × 10⁻¹⁶ Ω m² in the ab plane and 37.9 along c, with a harmonic mean of 40.7.", "The remaining notes are on the crystal's structure and ground state.", "Spin–orbit coupling takes the ground state's density of states at the Fermi level from 0.18 to 0.11 per eV per atom."]}, "run_times": {"this_property": ["r²SCAN single point with band energies, 14 runs (16 atoms, 200 k-points): from 10 s (bands at 38 k-points) to 68 s (bands at 1,216 k-points) on 16 vCPUs, summing to 8.0 min.", "BoltzTraP2, band interpolation and Boltzmann transport, 5 runs (16 atoms): from 3 s (8 bands, 38 irreducible k-points) to 12 s (9 bands, 1,352 irreducible k-points) on 4 vCPUs (Intel Xeon), summing to 30 s.", "BoltzTraP2, band interpolation and Boltzmann transport (16 atoms, 9 bands, 3,649 irreducible k-points): 61 s on 32 vCPUs (AMD EPYC).", "Together these used 2.7 vCPU-hours."]}}